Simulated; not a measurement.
{"formula": "Fr2B12H12", "space_group": "Fm-3", "property": "effective masses", "method": {"name": "r²SCAN without spin–orbit coupling or phonons, as the bare bands' conductivity masses, averaged over each edge's carriers at 300 K", "program": "The DFT code and BoltzTraP2 26.3.1"}, "notes": ["The distance to the next band is the least at one k-point, among the states within 0.1 eV of the edge.", "Spin–orbit coupling splits a degenerate valence top, and in our tests on nine cubic crystals made the holes' density-of-states mass 1.8 times lighter.", "Values are capped at 50 mₑ. A heavier mass is only rough, and the interpolation's noise can make it far too light.", "The remaining notes are on the crystal's structure and ground state.", "Nearly all the compounds of Fr from which the hull is built are copies of like elements' compounds, so a missing competing phase is likelier than usual.", "The gap in r²SCAN is typically 20 to 30% too narrow, by our tests."], "caution": "Some of these results are doubtful; see the notes after them.", "structure": {"cell": {"a": 11.463}, "sites": [["Fr", "8c", 0.25, 0.25, 0.25], ["B", "48h", 0, 0.0774, 0.1254], ["H", "48h", 0, 0.1317, 0.2147]], "relaxed_in": "r²SCAN", "starting_structure": "a guess, made by putting other elements into another crystal's structure, with its cell estimated from like compounds, by learned potentials and a fit to DFT's volumes"}, "values": {"electron_mass_mₑ": 0.54, "electron_density_of_states_mass_mₑ": 0.54, "effective_density_of_conduction_states_at_300_K_per_cm3": 9.8e+18, "conduction_bottom_at": "Γ", "distance_to_the_next_conduction_band_eV": 1.51, "hole_mass_mₑ": "over 50", "hole_density_of_states_mass_mₑ": 45, "effective_density_of_valence_states_at_300_K_per_cm3": 7.6e+21, "valence_top_at": "Γ", "distance_to_the_next_valence_band_eV": 0.0}, "ground_state": {"method": "r²SCAN", "program": "dft", "energy_above_hull_meV_per_atom": 0, "magnetic_order": "none"}, "notes_on_the_results": {"notes": ["Holes, whose edge lies at Γ: 58 mₑ in all directions. Their density-of-states mass, with all bands and valleys, is 45.2 mₑ. Three bands meet at the edge, to within 5 meV."], "on_the_method": {"known_error": "We have no test on bands as narrow as its holes', whose masses depend strongly on the functional, and whose real carriers often hop as small polarons, while in our tests the electrons' masses of 12 semiconductors were 8% off HSE06's."}}, "run_times": {"this_property": ["r²SCAN single point with band energies, 2 runs (26 atoms, 3×3×3 k-mesh): 5 s (bands at 1 k-point) and 7 s (bands at 11 k-points) on 4 vCPUs (AMD EPYC).", "r²SCAN single point with band energies, 4 runs (26 atoms, 3×3×3 k-mesh): from 11 s (bands at 70 k-points) to 27 s (bands at 320 k-points) on 16 vCPUs, summing to 61 s.", "BoltzTraP2, band interpolation and Boltzmann transport (26 atoms, 10 bands, 126 irreducible k-points): 5 s on 4 vCPUs (Intel Xeon).", "Together these used 17 vCPU-minutes."]}}